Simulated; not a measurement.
{"formula": "BaPdAl3", "space_group": "Cmcm", "property": "orbital make-up of the electronic states", "method": {"name": "r²SCAN, with Löwdin's projections of the states", "program": "our DFT code", "known_error": "In our tests on 61 crystals, our DFT code and VASP agreed within 0.05 eV on a centre and 1 point on a share nine times in ten, but another choice of orbitals often changes a share by 10 to 60% of itself, and typically moves a centre by 0.1 eV, or by 0.3 for an early metal's d and 0.7 for a metal's p."}, "notes": ["Our DFT code projects the states on free atoms' orbitals, made orthogonal by Löwdin's method, and our own script averages over energy, so counts and shares are approximate.", "A shell's centre is the mean energy of the middle 80% of its filled states, over all its element's atoms, and its marks are the means around their 10% and 90% points. Its count includes its share of the bonds, so a formally empty shell has one too.", "Energies are from the Fermi level, and states are counted down to −12 eV, or −17 for Ba 5p and Al 3p. A shell may have gaps between its marks, so its centre is a mean and needn't be a level. Weight in a distant band can pull a mark far out, and the centre too.", "Densities of states are of both spins, and are converged to about 5%, except beside narrow peaks and in dips. Those at the Fermi level are averaged over about 0.1 eV, so beside a steep edge they take in its tail.", "The rest of the states lies in shells that aren't named, such as most elements' outer s, or in no orbital, as between the atoms. Most metals' empty p shells aren't projected on, so their neighbours' counts and shares take in part of that weight.", "The empty d shell of Ba is projected on for the shares, and not for the counts.", "The d shell of Ba is wide enough to take in part of the neighbours' states, so its weight at the Fermi level can be too high.", "These states are calculated without spin–orbit coupling, which would split Ba 5p."], "values": {"filled_shells": {"Ba 5p": {"electrons_per_atom": 5.9, "centre_eV": -13.03, "lower_mark_eV": -13.2, "upper_mark_eV": -11.4}, "Pd 4d": {"electrons_per_atom": 9.4, "centre_eV": -3.23, "lower_mark_eV": -4.3, "upper_mark_eV": -2.1}, "Al 3p": {"electrons_per_atom": 2.3, "centre_eV": -2.48, "lower_mark_eV": -7.0, "upper_mark_eV": -0.4}}, "states_at_the_fermi_level_per_eV_per_atom": 0.37, "mean_states_per_eV_per_atom_in_ranges_from_the_fermi_level": {"−1.5 to 0 eV": 0.55, "−0.3 to 0 eV": 0.47, "0 to 0.3 eV": 0.32, "0 to 1.5 eV": 0.35}, "shares_at_the_fermi_level_percent": {"Al 3p": 55, "Ba 5d": 23, "Pd 4d": 9, "the rest": 13}, "states_at_the_fermi_level_per_eV_per_atom_of_its_element": {"Ba 5d": 0.43, "Pd 4d": 0.16, "Al 3p": 0.33}}, "structure": {"cell": {"a": 6.551, "b": 10.987, "c": 6.203}, "sites": [["Ba", "4c", 0, 0.2385, 0.25], ["Pd", "4c", 0, 0.8939, 0.25], ["Al", "4c", 0, 0.6518, 0.25], ["Al", "8e", 0.2645, 0, 0]], "relaxed_in": "r²SCAN", "starting_structure": "a guess, made by putting other elements into a known structure and scaling its cell"}, "ground_state": {"method": "r²SCAN", "program": "our DFT code", "energy_above_hull_meV_per_atom": 67, "magnetic_order": "none"}, "notes_on_the_results": {"notes": ["Within 1.5 eV of the Fermi level the density of states, per eV and atom and averaged over about 0.1 eV, is highest (0.73) at −0.55 eV. It stays above half of that from −1.83 to +0.03 eV, which reaches beyond those 1.5 eV. Within 1.5 eV of the Fermi level it is lowest (0.27) at the upper end of that range."]}, "run_times": {"this_property": ["Our DFT code, r²SCAN single point with density of states, 2 runs (10 atoms, 294 k-points, 1,584-point k-mesh for the density of states): 23 to 26 s each on 16 vCPUs (AMD EPYC).", "Of these, the runs added for the analysis of the shells (methods run: r²SCAN) used 6.1 vCPU-minutes.", "Of these, the runs added for the analysis of the Fermi level (methods run: r²SCAN) used 6.9 vCPU-minutes.", "A calculation may also rest on runs that weren't added for it."]}}